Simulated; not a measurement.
{"material": "amorphous Si₉₃Ti₇ oxynitride with 23% N", "family": "silicate, aluminate and oxynitride glasses", "design": {"Al": 0, "Mg": 0, "Sr": 0, "La": 0, "Y": 0, "Sc": 0, "Ta": 0, "Ti": 7, "nitrogen": 23}, "nominal_atomic_percent": {"Si": 33.29, "Ti": 2.51, "O": 49.44, "N": 14.77}, "method": "One small cell of this glass, which a learned potential quenched from the melt. r²SCAN in the DFT code relaxed the atoms without spin, in a cell whose volume the potential had set, and HSE06 was run on the result. A gap lies between a cell's highest filled and lowest empty levels at Γ, so tail and defect states count. The formation energy is from the elements' crystals and O₂ and N₂ molecules, with no correction. The quench is many orders of magnitude faster than any real melt's, and the glass has no hydrogen or pores, so a deposited film may be denser or lighter. This composition may crystallise, unmix or lose nitrogen when it is really melted.", "check_against_measurements": "None of these values has been checked against measurements.", "atoms_in_the_cell": {"N": 12, "O": 40, "Si": 27, "Ti": 2}, "shows_crystalline_order": false, "formation_energy_ev_per_atom": -2.437, "r2scan_gap_ev": 0.585, "hse06_gap_ev": 1.724, "relaxation": {"converged": true, "steps": 6, "energy_change_ev": -0.156, "largest_force_left_ev_per_angstrom": 0.054}, "structure_from_the_learned_potential": {"cubic_cell_side_angstrom": 10.334, "positions_angstrom": {"N": [[4.437, 4.652, 3.411], [0.863, 6.22, 1.542], [1.605, 0.098, 4.783], [10.246, 3.645, 8.229], [8.326, 3.09, 0.458], [8.33, 1.848, 3.572], [4.256, 9.819, 5.653], [2.599, 5.044, 7.904], [8.396, 8.787, 7.729], [9.371, 4.176, 2.777], [0.685, 1.041, 2.254], [7.609, 0.555, 1.578]], "O": [[0.928, 8.022, 5.931], [0.968, 8.652, 2.736], [0.409, 6.096, 9.158], [2.807, 1.505, 6.626], [2.797, 8.323, 0.862], [6.677, 6.882, 8.887], [5.113, 7.586, 4.068], [5.229, 5.448, 7.245], [6.287, 1.504, 9.762], [0.212, 5.578, 6.634], [9.926, 8.211, 10.293], [9.129, 3.429, 5.691], [6.802, 8.847, 5.556], [6.759, 4.794, 1.911], [7.389, 9.344, 9.882], [3.02, 2.773, 1.824], [1.705, 4.166, 3.446], [7.041, 4.129, 4.35], [2.631, 0.653, 0.428], [0.304, 6.199, 4.092], [6.331, 4.215, 9.323], [5.816, 2.404, 2.778], [3.136, 10.082, 2.726], [3.719, 7.578, 7.369], [3.421, 5.978, 5.435], [0.712, 2.836, 0.513], [0.749, 10.195, 7.409], [3.436, 2.142, 4.289], [2.935, 6.827, 3.007], [3.212, 9.944, 8.277], [5.651, 9.178, 7.985], [7.893, 2.576, 8.025], [9.68, 0.998, 9.598], [1.694, 1.835, 8.848], [7.899, 5.075, 7.404], [9.363, 9.758, 5.426], [5.991, 10.269, 3.636], [8.746, 5.868, 0.615], [8.79, 7.206, 5.529], [5.066, 9.871, 0.76]], "Si": [[6.513, 0.183, 0.355], [0.971, 5.076, 8.006], [3.163, 3.439, 3.313], [3.487, 9.797, 1.134], [8.283, 4.52, 1.392], [0.59, 9.608, 5.848], [10.156, 6.58, 0.218], [1.497, 10.137, 3.116], [4.196, 9.097, 7.279], [1.907, 7.517, 2.003], [1.83, 1.843, 1.246], [0.004, 6.724, 5.558], [5.98, 4.008, 3.109], [4.056, 6.289, 4.007], [2.143, 0.715, 7.838], [3.139, 0.811, 5.206], [6.869, 1.148, 3.005], [8.514, 3.413, 4.19], [8.816, 3.724, 7.273], [6.509, 5.393, 8.201], [6.934, 8.429, 8.563], [5.488, 9.098, 4.653], [0.509, 5.144, 2.907], [0.252, 2.397, 9.318], [7.2, 2.838, 9.505], [8.306, 8.658, 6.024], [3.664, 5.957, 7.057]], "Ti": [[9.182, 1.769, 1.794], [9.416, 9.531, 9.167]]}}, "structure_relaxed_by_dft": {"cubic_cell_side_angstrom": 10.334, "positions_angstrom": {"N": [[4.447, 4.652, 3.41], [0.863, 6.239, 1.539], [1.605, 0.088, 4.784], [10.247, 3.667, 8.242], [8.313, 3.08, 0.479], [8.323, 1.881, 3.564], [4.257, 9.831, 5.655], [2.607, 5.04, 7.925], [8.371, 8.761, 7.737], [9.376, 4.191, 2.771], [0.71, 1.046, 2.255], [7.603, 0.575, 1.593]], "O": [[0.896, 8.034, 5.919], [0.971, 8.657, 2.728], [0.415, 6.111, 9.152], [2.781, 1.513, 6.622], [2.823, 8.322, 0.876], [6.656, 6.869, 8.88], [5.103, 7.581, 4.088], [5.243, 5.415, 7.224], [6.301, 1.492, 9.746], [0.215, 5.586, 6.645], [9.953, 8.235, 10.262], [9.145, 3.432, 5.696], [6.78, 8.829, 5.582], [6.765, 4.801, 1.914], [7.369, 9.321, 9.893], [3.038, 2.764, 1.816], [1.724, 4.178, 3.431], [7.047, 4.138, 4.36], [2.661, 0.653, 0.415], [0.296, 6.19, 4.107], [6.352, 4.212, 9.335], [5.821, 2.409, 2.798], [3.137, 10.094, 2.72], [3.772, 7.558, 7.336], [3.417, 5.952, 5.446], [0.73, 2.809, 0.492], [0.738, 10.192, 7.399], [3.425, 2.143, 4.288], [2.915, 6.842, 3.041], [3.187, 9.908, 8.255], [5.639, 9.212, 8.006], [7.904, 2.577, 8.02], [9.681, 0.989, 9.537], [1.684, 1.816, 8.83], [7.894, 5.072, 7.407], [9.333, 9.776, 5.439], [6.0, 10.251, 3.641], [8.756, 5.858, 0.584], [8.78, 7.203, 5.537], [5.078, 9.882, 0.782]], "Si": [[6.517, 0.199, 0.363], [0.992, 5.087, 8.006], [3.175, 3.438, 3.294], [3.494, 9.799, 1.135], [8.277, 4.529, 1.382], [0.569, 9.618, 5.844], [10.163, 6.581, 0.204], [1.497, 10.143, 3.113], [4.191, 9.087, 7.27], [1.916, 7.523, 2.009], [1.85, 1.829, 1.238], [10.331, 6.723, 5.57], [5.992, 4.016, 3.114], [4.047, 6.284, 4.025], [2.13, 0.701, 7.829], [3.131, 0.825, 5.211], [6.866, 1.149, 3.022], [8.52, 3.446, 4.204], [8.823, 3.735, 7.28], [6.503, 5.376, 8.199], [6.901, 8.415, 8.56], [5.477, 9.09, 4.658], [0.527, 5.156, 2.91], [0.258, 2.399, 9.3], [7.212, 2.831, 9.498], [8.296, 8.656, 6.02], [3.676, 5.92, 7.072]], "Ti": [[9.18, 1.785, 1.805], [9.346, 9.531, 9.171]]}}, "run_times": ["a learned potential's quench at 7 K/ps in LAMMPS, 4 melts to a run, 4 runs (397 to 402 atoms): 5,057 to 5,286 s each on 4 vCPUs (AMD EPYC).", "a learned potential's quench of 6 small cells in LAMMPS (81 atoms): 276 s on 4 vCPUs (AMD EPYC).", "r²SCAN relaxation, 6 runs (81 atoms): 23 to 66 s each on 16 vCPUs (AMD EPYC).", "r²SCAN single point, 6 runs (81 atoms): 5 to 11 s each on 16 vCPUs (AMD EPYC, Intel Xeon).", "HSE06 single point, 6 runs (81 atoms): 18 to 40 s each on 16 vCPUs (AMD EPYC)."]}